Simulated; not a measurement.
{"property": "how strain changes a point defect's energies", "host": "monoclinic HfO2", "formula": "HfO2", "defect": "a vacancy of Hf paired with an interstitial Li", "symbol": "v_Hf–Li_i", "method": "Plane-wave PAW DFT, in a supercell of 144 sites with one k-point away from Γ, Gaussian smearing of 0.01 eV and no symmetry, at 0 K and without vibrations, dispersion or spin–orbit coupling. Each charge starts from its own lowest site, structure and spin, which a search of many sites, rebonded shapes and random moves had found in r²SCAN and HSE06, without strain and with an older build. HSE06 relaxed the atoms to 0.005 eV/Å without strain, and to 0.01 at each strain of the series. DD-r²SCAN and r²SCAN each moved the atoms again, without strain. Each method has its own lattice and elastic constants, and its cutoff's middle is 510 eV in HSE06, 570 eV in DD-r²SCAN and 570 eV in r²SCAN. DD-r²SCAN is a dielectric-dependent global hybrid on r²SCAN, whose 22.0% of exact exchange is the inverse of r²SCAN's optical permittivity. Each relaxed cell was searched for lower electronic states. A strained one starts from the unstrained structure and magnetic order, so another form may come lower under strain. Dipoles come from the stress less the perfect supercell's, averaged over the defect's own symmetry. Charged formation energies have Kumagai and Oba's correction, with r²SCAN's static permittivity and its slope in the strain. Their dipoles take the band edge's own slope, in place of the program's estimated offset.", "known_error": "Against measurements, and as a share of their mean size, HSE06 missed the volumes of 12 dopants in Si, Ge, GaAs and diamond by 20% on average, the pressure shifts of 16 levels in Si, Ge, GaAs and InP by 19%, and the traceless dipoles of 6 defects in Si and diamond by 26%, with every clear sign right. Most of those levels' shifts are largely the band's own. No other host was checked, and so no oxide or nitride.", "definitions": "Strain and stress are positive in tension. The conventional cell's a lies along x and its b in the plane of x and y, and tensors are listed as xx, yy, zz, yz, xz and xy. The elastic dipole is minus the formation energy's slope in the strain, with the atoms' chemical potentials fixed. The relaxation volume is that energy's slope in the pressure, where 1 Å³ is 6.24 meV/GPa. It's the crystal's change of volume at a fixed number of sites. An atom's listed neighbours are only its nearest, and may leave out bonds that are over about a tenth longer. So these volumes and the series leave out the new site that a vacancy's atom may take elsewhere, which its formation volume and enthalpy would include. A charged defect's values depend on where its electrons go, and have the Fermi level tied to the valence band's top unless they name the conduction band. Where a strain splits either edge, dipoles and slopes take its mean, while the series takes the highest valence state and the lowest conduction one. Under biaxial strain the crystal is a film on the named plane with a free face, and under uniaxial stress a bar along the named direction with free sides, both by linear elasticity. The values hold only for the printed form and its copies under the host's symmetry. Any form on an unlike site or along an unlike bond wasn't strained, though it can lie close in energy and have slopes of the other sign.", "notes": ["By the search it can also take the charge -3, +1 and +2, at which it wasn't strained."], "host_crystal": {"space_group": "P2_1/c", "a_b_c_Å": {"HSE06": [5.127, 5.174, 5.302], "DD-r²SCAN": [5.102, 5.164, 5.274], "r²SCAN": [5.113, 5.182, 5.295]}, "β_in_HSE06_degrees": 99.6, "volume_per_atom_Å3": {"HSE06": 11.56, "DD-r²SCAN": 11.42, "r²SCAN": 11.53}, "bulk_modulus_GPa": {"HSE06": 209, "DD-r²SCAN": 202, "r²SCAN": 195}, "elastic_constants_in_HSE06_GPa": {"C11": 358, "C12": 180, "C13": 107, "C15": 45, "C22": 421, "C23": 174, "C25": -9, "C33": 305, "C35": 2, "C44": 97, "C46": -11, "C55": 101, "C66": 141}, "band_gap_eV": {"HSE06": 5.72, "DD-r²SCAN": 6.59, "r²SCAN": 4.59}, "gap_under_pressure_meV_per_GPa": {"HSE06": 0.4, "DD-r²SCAN": 7.8, "r²SCAN": 5.4}, "dipole_to_add_per_unit_charge_for_the_conduction_band_in_HSE06_eV": [0.9, 1.7, -2.1, 0.0, -2.7, 0.0]}, "states": [{"charge": -1, "net_spin_μB": 0, "structure_in_HSE06": {"point_group_within_0.1_Å": "1", "in_words": "One Li has 5 O at 1.92 to 2.30 Å, and lies 0.38 Å from a site of Hf, which in the perfect crystal has 7 neighbours at a mean 2.15 Å. The host's other largest moves are O by 0.80 Å and O by 0.64 Å.", "nearest_atoms_Å": ["Li 0.00 0.00 0.00", "O 1.68 -0.83 0.43", "O -0.80 -1.17 -1.42", "O 1.04 1.80 0.14", "O -1.27 -1.24 1.31", "O 0.94 1.43 1.54"]}, "Bader_charges_and_volumes_in_HSE06": "Li +0.91 e and 3.2 Å³; the perfect host's Hf +2.77 e and 9.8 Å³; the perfect host's O -1.39 e and 12.5 Å³", "elastic_dipole_eV": {"HSE06": [7.9, -4.7, -1.1, 1.0, 3.2, -3.3], "DD-r²SCAN": [9.4, -5.3, 1.8, 1.2, 2.5, -3.3], "r²SCAN": [8.8, -4.8, 1.2, 1.1, 2.7, -3.2]}, "relaxation_volume_Å3": {"HSE06": 1.2, "DD-r²SCAN": 3.2, "r²SCAN": 2.8}, "relaxation_volume_with_the_Fermi_level_at_the_conduction_band_Å3": {"HSE06": 1.1, "DD-r²SCAN": 1.9, "r²SCAN": 1.9}, "slopes_of_the_formation_energy": {"meV_per_%_of_biaxial_strain": {"(0 0 1)": {"HSE06": -31, "DD-r²SCAN": -16, "r²SCAN": -21}}, "meV_per_%_of_strain_under_uniaxial_stress": {"[1 0 0]": {"HSE06": -84, "DD-r²SCAN": -101, "r²SCAN": -93}}}}], "agreement_of_the_methods": "Each of the defect's volumes and slopes has 3 methods. Of the 4 that aren't close to zero, they agree on every sign, and their range is a median 44% of the largest size.", "series_in_HSE06": {"hydrostatic_pressure": {"volume_change_%": [-1.5, 0.0, 1.5], "pressure_GPa": [3.05, 0.0, -3.16], "band_gap_eV": [5.732, 5.718, 5.723], "charge_-1": {"change_in_formation_energy_meV": [43, 0, -10], "mean_distance_from_Li_to_its_3_nearest_O_Å": [2.0, 2.005, 2.013]}}, "biaxial_strain_on_(0 0 1)": {"strain_%": [-2.0, -1.0, 0.0, 1.0, 2.0], "stress_GPa": [-8.91, -4.41, 0.0, 4.24, 8.28], "volume_change_per_unit_strain": 1.08, "band_gap_eV": [5.882, 5.782, 5.718, 5.67, 5.63], "rise_of_the_valence_top_beyond_its_mean_slope_meV": [-37, -8, 0, -7, -28], "charge_-1": {"change_in_formation_energy_meV": [12, 17, 0, -46, -121], "mean_distance_from_Li_to_its_3_nearest_O_Å": [1.957, 1.98, 2.005, 2.032, 2.063]}}, "uniaxial_stress_along_[1 0 0]": {"strain_%": [-1.0, 0.0, 1.0], "stress_GPa": [-2.48, 0.0, 2.59], "volume_change_per_unit_strain": 0.49, "band_gap_eV": [5.737, 5.718, 5.7], "charge_-1": {"change_in_formation_energy_meV": [83, 0, -83], "mean_distance_from_Li_to_its_3_nearest_O_Å": [2.004, 2.005, 2.008]}}}, "run_times": ["HSE06 relaxation and search for lower states of the perfect supercell, in the DFT code (144 atoms): 42 s on one H200.", "HSE06 relaxation and search for lower states, in the DFT code (144 atoms): 52 s on one H200.", "HSE06 relaxations and searches for lower states under strain of the perfect supercell, in the DFT code, 2 runs (144 atoms): 76 to 92 s each on one H200.", "HSE06 relaxations and searches for lower states under strain of the perfect supercell, in the DFT code (144 atoms): 138 s on one H100.", "HSE06 relaxations and searches for lower states under strain, in the DFT code (144 atoms): 281 s on one H200.", "DD-r²SCAN relaxation and search for lower states of the perfect supercell, in the DFT code (144 atoms): 56 s on one H200.", "DD-r²SCAN relaxation and search for lower states, in the DFT code (144 atoms): 57 s on one H200.", "r²SCAN relaxation and search for lower states of the perfect supercell, in the DFT code (144 atoms): 178 s on 16 vCPUs (AMD EPYC).", "r²SCAN relaxation and search for lower states, in the DFT code (144 atoms): 235 s on 16 vCPUs (Intel Xeon)."]}